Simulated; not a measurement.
{"series": "Ordered monolayers: R–NH₂ → RNH₂*; bare Ag(111); 5.56 molecules per nm²", "what_changes": "the tail", "about": "These values are gathered from the members' own records, and the series may have further members that aren't given here. A pair of members is compared in the methods that have both. The methods disagree on it if two put it in opposite orders, each by more than any stated margin, and it's otherwise too close to tell if one is within that margin. Signs are counted likewise. A percentage is null where the mean size is within the margin. Agreement between methods doesn't show that they're right.", "quantities": [{"quantity": "the energy of the equation, per molecule, in eV", "methods_and_checks": ["Plane-wave PAW DFT in VASP 6.6.1, at 0 K with no vibrations. rev-vdW-DF2 relaxed the structures, and r²SCAN+rVV10, optB88-vdW and BEEF-vdW are single points on those. These calculations missed our marks against measured monolayers, as their changes of work function are off by 69 to 87%, mostly too negative, and their energies are unchecked. A second, harder search of 55 random layers found a packing over 0.1 eV lower for 3 of them, by up to 0.3 eV (16%). It moved their changes of work function, which depend strongly on the packing, by about 0.14 eV (12%) on average, and by up to 1.6 eV."], "members": [{"member": "R = butyl", "note": "Not every molecule has a bond to the face, going by distances.", "rev-vdW-DF2": -0.81, "r²SCAN+rVV10": -0.89, "optB88-vdW": -0.99, "BEEF-vdW": -0.55}, {"member": "R = octyl", "note": "Not every molecule has a bond to the face, going by distances.", "rev-vdW-DF2": -1.14, "r²SCAN+rVV10": -1.23, "optB88-vdW": -1.46, "BEEF-vdW": -0.72}, {"member": "R = dodecyl", "note": "Not every molecule has a bond to the face, going by distances.", "rev-vdW-DF2": -1.49, "r²SCAN+rVV10": -1.58, "optB88-vdW": -1.95, "BEEF-vdW": -1.04}, {"member": "R = octadecyl", "note": "Not every molecule has a bond to the face, going by distances.", "rev-vdW-DF2": -1.97, "r²SCAN+rVV10": -2.08, "optB88-vdW": -2.65, "BEEF-vdW": -1.3}], "agreement": {"margin": 0.1, "all methods": {"on_each_member's_sign": {"agree": 4, "disagree": 0}, "on_each_pair's_order": {"agree": 6, "disagree": 0}}, "r²SCAN+rVV10 against rev-vdW-DF2": {"on_each_member's_sign": {"agree": 4, "disagree": 0}, "on_each_pair's_order": {"agree": 6, "disagree": 0}, "mean_difference": -0.0925, "mean_absolute_difference_as_percent_of_the_mean_size": 6.8, "mean_absolute_difference_in_changes_between_members_as_percent_of_their_mean_size": 2.3}, "optB88-vdW against rev-vdW-DF2": {"on_each_member's_sign": {"agree": 4, "disagree": 0}, "on_each_pair's_order": {"agree": 6, "disagree": 0}, "mean_difference": -0.41, "mean_absolute_difference_as_percent_of_the_mean_size": 30.3, "mean_absolute_difference_in_changes_between_members_as_percent_of_their_mean_size": 42.8}, "BEEF-vdW against rev-vdW-DF2": {"on_each_member's_sign": {"agree": 4, "disagree": 0}, "on_each_pair's_order": {"agree": 6, "disagree": 0}, "mean_difference": 0.45, "mean_absolute_difference_as_percent_of_the_mean_size": 33.3, "mean_absolute_difference_in_changes_between_members_as_percent_of_their_mean_size": 32.9}}}, {"quantity": "the change of work function, in eV", "methods_and_checks": ["Plane-wave PAW DFT in VASP 6.6.1, at 0 K with no vibrations. rev-vdW-DF2 relaxed the structures, and r²SCAN+rVV10, optB88-vdW and BEEF-vdW are single points on those. These calculations missed our marks against measured monolayers, as their changes of work function are off by 69 to 87%, mostly too negative, and their energies are unchecked. A second, harder search of 55 random layers found a packing over 0.1 eV lower for 3 of them, by up to 0.3 eV (16%). It moved their changes of work function, which depend strongly on the packing, by about 0.14 eV (12%) on average, and by up to 1.6 eV."], "members": [{"member": "R = butyl", "note": "Not every molecule has a bond to the face, going by distances.", "rev-vdW-DF2": -1.84, "r²SCAN+rVV10": -1.83, "optB88-vdW": -1.84, "BEEF-vdW": -1.73}, {"member": "R = octyl", "note": "Not every molecule has a bond to the face, going by distances.", "rev-vdW-DF2": -1.79, "r²SCAN+rVV10": -1.78, "optB88-vdW": -1.77, "BEEF-vdW": -1.68}, {"member": "R = dodecyl", "note": "Not every molecule has a bond to the face, going by distances.", "rev-vdW-DF2": -1.77, "r²SCAN+rVV10": -1.75, "optB88-vdW": -1.77, "BEEF-vdW": -1.67}, {"member": "R = octadecyl", "note": "Not every molecule has a bond to the face, going by distances.", "rev-vdW-DF2": -1.88, "r²SCAN+rVV10": -1.87, "optB88-vdW": -1.84, "BEEF-vdW": -1.77}], "agreement": {"margin": 0.3, "all methods": {"on_each_member's_sign": {"agree": 4, "disagree": 0}, "on_each_pair's_order": {"agree": 0, "disagree": 0, "too_close_to_tell": 6}}, "r²SCAN+rVV10 against rev-vdW-DF2": {"on_each_member's_sign": {"agree": 4, "disagree": 0}, "on_each_pair's_order": {"agree": 0, "disagree": 0, "too_close_to_tell": 6}, "mean_difference": 0.0125, "mean_absolute_difference_as_percent_of_the_mean_size": 0.7, "mean_absolute_difference_in_changes_between_members_as_percent_of_their_mean_size": null}, "optB88-vdW against rev-vdW-DF2": {"on_each_member's_sign": {"agree": 4, "disagree": 0}, "on_each_pair's_order": {"agree": 0, "disagree": 0, "too_close_to_tell": 6}, "mean_difference": 0.015, "mean_absolute_difference_as_percent_of_the_mean_size": 0.8, "mean_absolute_difference_in_changes_between_members_as_percent_of_their_mean_size": null}, "BEEF-vdW against rev-vdW-DF2": {"on_each_member's_sign": {"agree": 4, "disagree": 0}, "on_each_pair's_order": {"agree": 0, "disagree": 0, "too_close_to_tell": 6}, "mean_difference": 0.108, "mean_absolute_difference_as_percent_of_the_mean_size": 5.9, "mean_absolute_difference_in_changes_between_members_as_percent_of_their_mean_size": null}}}]}